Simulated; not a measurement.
{"film": "amorphous In–Ga–Zn oxide (In:Ga:Zn = 1:1:4)", "defect": "an added N₂ molecule", "series": "N₂ molecules in amorphous In–Ga–Zn oxide (In:Ga:Zn = 1:1:4), from site to site", "method": "Plane-wave PAW DFT in our DFT code, at the one k-point (¼, ¼, ¼) and at the film's own fixed lattice. r²SCAN found the structures, with the middle of a smooth cutoff at 330 eV in the searches and then at 540 eV. HSE06, DD-PBE0 and HISS are single points at those structures, at 510 eV. DD-PBE0 has 1/ε∞ = 0.272 of exact exchange, by the film's calculated ε∞, and HISS is a double range-separated hybrid. An even number of electrons was relaxed without spin, and then tested for a lower magnetic state in r²SCAN, but not in the hybrids. \"HSE06, relaxed\" is no single point, but has each structure converged again in HSE06. At each charge DFT relaxed starting structures about the site. Where a first round of those gave a form of the wanted sort, with an even number of electrons, a learned potential proposed more. The lowest form of that sort was taken, which needn't be the lowest in the cell. Where hops were searched, it then settled, step by step, into any lower minimum that it reaches with its charge kept, either over less than 0.2 eV or, if that minimum is no hop away, by a way no higher than its lowest hop. The film wasn't annealed about it. Only whole, neutral N₂ was searched. The first starts lay within about 3.5 Å of the chosen O, and were followed wherever they relaxed to. No dispersion correction was added, which would lower a molecule's energy in the film. Its turning and rattling are treated as harmonic vibrations, which is crude in a wide void. A hop moves the defect by over 1.5 Å, or changes which anions are bonded to each other. It keeps its charge all the way, and in r²SCAN has a barrier back of at least 0.15 eV. Ways on which the charge leaves for a band weren't aimed at, and don't count. A hop may only cross the void that it's in, and leaving that can take several times as much, so the lowest doesn't show how mobile it is. It starts beside its cell's widest void, so the barriers to leaving that are probably higher than those between narrower places. A hop's barrier is r²SCAN's highest saddle over the start, with no zero-point energy or correction for images. Where it has several, those within 0.1 eV of that one were tested too, and some lower ones, as where its prefactor is large. Its rate adds the waiting time over any of them that lengthens the wait by a quarter or more in some method. An untested one may still be the slowest. A rate is along that one way, and counts no time in any minimum but the start. A hop's end may fall further. A single hop may be undone, so these aren't the activation energies of diffusion. Climbing-image nudged elastic bands (NEBs) ran towards the likeliest neighbouring minima. A saddle was sought at each hump, and any that converged was relaxed down both sides, until saddles, or NEBs with no hump, joined the two ends, or a few rounds had run. The lowest hops found are given, with each sort of end in turn. Rates are from harmonic transition-state theory with quantum modes and no thermal expansion, times Skodje and Truhlar's tunnelling factor for a parabolic barrier. A prefactor is one saddle's rate divided by exp(−barrier/kT), so it includes the zero-point energy, which the barrier leaves out. Every method's rate has r²SCAN's prefactor, in which any other mode within 15 cm⁻¹ of zero counts as 15. The modes are the whole cell's, at the lower cutoff. Structures and charges are r²SCAN's. A way that was still unjoined after a few rounds of NEBs was dropped, unless those put it under every joined hop, in which case more were run. In, Ga and Zn count as bonded to O, F or N within 2.65, 2.35 and 2.5 Å, and to Cl within 0.35 more. Two anions are bonded within 2.1 Å, or 2.3 with Cl. A metal's count of O leaves out an added O₂. Its bond to O is broken or made if it passes that length by 0.15 Å on both sides.", "film's_making": "The film is modelled by 6 cubic, periodic and stoichiometric cells of 156 atoms, with no surface and no hydrogen of their own. A learned potential cooled each from a melt, at 10 K/ps from 1,900 to 700 K, at no pressure. 2 more of this film's cells were dropped for beginning to crystallise. r²SCAN relaxed the cells to zero pressure, though a cube keeps a shear stress of about 1 GPa, and aged them: it put a vacancy (neutral, and +2) or a proton at each O, or a hydride beside each metal atom, relaxed, undid that and relaxed again, and kept any form that was over 0.04 eV lower with no O–O or metal–metal bond. A wider search can still find lower ones. A sputtered or ALD film isn't made so, and its structure may differ.", "known_errors": "At 14 sites of seven such defects in two compositions, r²SCAN's search was repeated with about twice the starts and paths. Two, of F and Cl in an O's place, found lower starts and hadn't ended. Of the others' 14 lowest barriers, eight stayed within 0.05 eV, and six fell, by 3 to 23%, so a lower hop is often missed. Converged again in cells four times as large, in r²SCAN at the lower cutoff, 13 barriers moved by 0.06 eV (root mean square; 4% of their mean), and one of them by about 20%. Another, which moves 26 atoms, didn't converge there. At the same structures, 94 r²SCAN barriers, none of them O₂'s, differed in VASP by 0.05 eV (root mean square; 4% of their mean), and the oxide ion's by 9%. Against the RPA at the same structures, 131 barriers of F, Cl, N₂ and the oxide ion differed by 8% in r²SCAN, 4% in HSE06, 5% in DD-PBE0 and 14% in HISS (root mean squares, over their mean of 1.3 eV). These defects' prefactors weren't tested, and nor was the harmonic approximation.", "lab_check": "We know of no measured barrier or rate that is surely this defect's, so these values are unchecked.", "cell": {"atoms": "In12 Ga12 Zn48 O84", "side_Å": 12.46, "film's_density_g/cm³": 5.7}, "site": "cell 3, site 151, an O that was chosen beside its cell's widest void", "charges": [{"charge": "0", "start": {"it_is": "an N₂ molecule", "bonds": ["N–N at 1.097 Å"], "its_anions": [{"atom": "N", "its_metals_(and_how_many_O_each_has)": "none", "Bader_charge_e": -0.01}, {"atom": "N", "its_metals_(and_how_many_O_each_has)": "none", "Bader_charge_e": -0.1}]}, "search": "12 relaxations at neighbouring places, 13 NEBs and 8 saddles, some of which may be the same", "hops": [{"hop": "N₂ moves to another place", "its_move_Å": 5.01, "saddles_on_the_way": 1, "film's_change": {"furthest_move": "N by 5.11 Å", "move_over_0.5_Å": "2 N, 2 O and 1 Zn", "bonds_broken": "1 Zn–O", "bonds_made": "2 Zn–O"}, "saddle": {"its_unstable_mode_moves_most": "N", "bonds": ["N–N at 1.106 Å"], "its_anions": [{"atom": "N", "its_metals_(and_how_many_O_each_has)": "Zn at 2.28 Å (4 O)", "Bader_charge_e": -0.09}, {"atom": "N", "its_metals_(and_how_many_O_each_has)": "none", "Bader_charge_e": -0.04}], "atoms_within_3.5_Å_of_the_moving_N_xyz": "N 0.00 0.00 0.00; N -0.42 -1.00 0.19; Zn -1.86 0.54 -1.21; O -0.26 0.16 -2.47; O 1.83 0.90 1.65; Zn 1.42 -0.93 2.03; O -2.67 0.05 0.49; O 1.52 -2.28 0.59; Zn 2.45 -1.23 -0.72; O -0.28 -0.52 3.00; Zn 0.23 -1.90 -2.47; In -1.96 0.57 2.39; O 2.85 0.53 -1.32; Zn 1.47 1.11 -2.65; O -0.36 3.39 -0.09; Zn 3.14 1.47 0.39", "imaginary_wavenumber_cm⁻¹": 87}, "end": {"it_is": "an N₂ molecule", "bonds": ["N–N at 1.097 Å"], "its_anions": [{"atom": "N", "its_metals_(and_how_many_O_each_has)": "none", "Bader_charge_e": -0.02}, {"atom": "N", "its_metals_(and_how_many_O_each_has)": "none", "Bader_charge_e": -0.1}]}, "end_over_the_start_eV": {"r²SCAN": 0.58, "HSE06": 0.63, "DD-PBE0": 0.64, "HISS": 0.69, "HSE06, relaxed": 0.63}, "barrier_eV": {"r²SCAN": 2.15, "HSE06": 2.17, "DD-PBE0": 2.17, "HISS": 2.17, "HSE06, relaxed": 2.17}, "barrier's_range_across_methods": {"eV": 0.03, "percent_of_their_mean": 1}, "zero-point_change_eV": 0.04, "rates": {"100 °C": {"prefactor_THz": 1.5, "log10_of_the_rate_per_second": {"r²SCAN": -16.8, "HSE06": -17.2, "DD-PBE0": -17.1, "HISS": -17.1, "HSE06, relaxed": -17.2}, "range_in_decades": 0.4}, "250 °C": {"prefactor_THz": 1.8, "log10_of_the_rate_per_second": {"r²SCAN": -8.4, "HSE06": -8.7, "DD-PBE0": -8.6, "HISS": -8.6, "HSE06, relaxed": -8.7}, "range_in_decades": 0.3}, "400 °C": {"prefactor_THz": 1.9, "log10_of_the_rate_per_second": {"r²SCAN": -3.8, "HSE06": -4.0, "DD-PBE0": -3.9, "HISS": -3.9, "HSE06, relaxed": -4.0}, "range_in_decades": 0.2}}}], "barriers_of_the_other_hops_that_were_found,_in_r²SCAN_at_the_lower_cutoff_eV": [2.2, 2.73, 3.78]}], "note_on_the_runs": "A run of rough relaxations has up to four, with the time of all and the steps of the longest.", "run_times": ["rough r²SCAN relaxations of a search, in our DFT code, 3 runs (158 atoms): 577 to 1,483 s each on 4 vCPUs (AMD EPYC, Intel Xeon).", "rough r²SCAN bands, with their saddles and descents, in our DFT code, 13 runs (158 atoms): 434 to 3,294 s each on 4 vCPUs (AMD EPYC, Intel Xeon).", "r²SCAN saddle search and single point, in our DFT code (158 atoms): 441 s on 8 vCPUs (Intel Xeon).", "single points in HSE06, DD-PBE0, HISS, with the search for lower states, in our DFT code, 2 runs (158 atoms): 645 to 647 s each on 16 vCPUs (AMD EPYC).", "HSE06 saddle search and single point, in our DFT code (158 atoms): 965 s on 16 vCPUs (AMD EPYC).", "r²SCAN relaxation and single point, in our DFT code (158 atoms): 173 s on 8 vCPUs (AMD EPYC).", "HSE06 relaxation and single point, in our DFT code (158 atoms): 397 s on 16 vCPUs (AMD EPYC).", "the whole cell's rough r²SCAN force constants, by finite differences, in our DFT code (158 atoms): 194 s on one H100.", "the whole cell's rough r²SCAN force constants, by finite differences, in our DFT code (158 atoms): 8,850 s on 4 vCPUs (AMD EPYC)."]}